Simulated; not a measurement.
{"property": "local vibrational modes of a defect", "host": "zinc-blende InP", "formula": "InP", "defect": "C on a site of P", "symbol": "C_P", "charge": "-1", "space_group_of_the_host": "F-43m", "series": ["Local modes of an atom on a site of P in zinc-blende InP", "Local modes of C_P in zinc-blende InP, by charge", "Local modes of C_P(-1) across hosts"], "method": "Every value is calculated by DFT, and not measured, in the plane-wave PAW program VASP 6.6.1, and is in the meta-GGA r²SCAN unless it's under another method's name. The cell has 64 sites, on the lattice of r²SCAN in our DFT code, with a shifted 2×2×2 k-mesh, a cutoff of 500 eV and the PAW files C_GW_new, In_d and P_GW. Its charge has a uniform background, and its forces no correction for that. Each run began with a rough one in PBEsol, from neutral atoms, whose mismatch in charge can set off a BRMIX warning there. The form and spin that it starts from were the lowest at this charge in HSE06, in a search of many sites, shapes and spins in our DFT code, on an earlier build, in which this charge is stable for some Fermi levels. That leaves out states whose carrier spreads into the host's bands. Such a search misses a lower form in about 4% of cases. r²SCAN relaxed that start, and moved the light atom (C#1) by ±0.02 Å along three axes. The other force constants began as the perfect supercell's in r²SCAN, with guessed springs for new bonds. Those that a local mode needs were then calculated, by further moves along it, until at least 95% of it lay along calculated moves. That analysis is by our own code. To compare methods, r²SCAN, the screened hybrid HSE06 and the GGAs PBEsol and RPBE were each set to relax the defect in a cell of 64 sites with one k-point, and to move it there along the highest of those modes, up to three (only the highest of a degenerate set), allowing for a small change in their shape. All keep that one lattice. Each method's own would change its values. There is no dispersion term, spin–orbit coupling, temperature or zero-point expansion of the lattice.", "lab_check": "For modes of heavier atoms, r²SCAN passed a check against 45 measured lines in semiconductors, with none in an oxide. It found no mode for one. Its harmonic values of the rest were 2.0% off on average and 9% at worst, and its changes between defects in one host were 8% off, with the right sign in 269 of the 270 that were over 3%. HSE06 was about 2% off, and PBEsol and RPBE 3 to 4% too low. Over both H and heavier atoms, 45 isotope shifts were 4.6% off. Most of the measured lines were read in abstracts, reviews and tables, and no mode in a gap of the host's bands was among them.", "known_error": "No larger cell was tried in this host. In silicon, a cell of this size with this k-mesh mostly gave wavenumbers up to 3% lower than one of 216 sites, and another structure for H beside Pt or Ag. Harder PAW files at 950 eV changed 115 defects' modes by 0.5% on average and 7% at most. Moving every atom changed three defects' by at most 0.2%. A mode near a band's edge can count as local in one cell and not in another, and one can be missed if it's weakly localised, above all in a gap, or if it lies mostly on a displaced neighbour. Under 1,000 cm⁻¹ HSE06's values, which come from its forces, are now and then rough. ", "definitions": "A local mode here lies outside the perfect crystal's phonon bands (over 1% above their top, or in a gap and 2.5% clear of them), and has at least 30% of its kinetic energy on the light atoms and their neighbours. The defect's other atoms may have modes of their own, which are given apart, and only where they were calculated and lie over 2% above the bands. The point group is that of the atoms within about 3 Å of the defect, to 0.05 Å. Modes that it makes degenerate are given as one, at their mean, since the cell's shape and its k-points can split them, and can lower the point group too. Wavenumbers are harmonic unless they're called anharmonic, and are for each element's commonest isotope. Whether a mode shows in infrared absorption or Raman scattering isn't calculated. A light atom's force constants and own wavenumbers are with every other atom held, along its three principal axes, and aren't lines of a spectrum. Its quartiles are those of the wavenumbers among which its kinetic energy along that axis is shared once all atoms move. Inside the host's bands these are rough, since they rest mostly on the perfect crystal's force constants, and are no sharp lines. A small v is a vacancy.", "notes": ["In the run with a net spin of 2 μB the energy stopped changing before the density was self-consistent, so that energy is rough."], "structure_in_r²SCAN": {"shape": "One C lies on a 4-fold site of P, with 4 In at 2.23 Å.", "point_group": "Td", "atoms_Å": {"C#1": "0.000 0.000 0.000", "In#2": "-1.288 1.288 1.288", "In#3": "1.289 1.289 -1.287", "In#4": "1.288 -1.288 1.289", "In#5": "-1.289 -1.288 -1.288"}, "largest_force_left_eV/Å": 0.008}, "electrons_in_r²SCAN": {"net_spin_μB": 0, "least_gap_within_one_spin_at_the_k_point_eV": 1.97, "energies_of_other_net_spins_above_it_unrelaxed_with_64_sites_and_one_k_point_eV": {"2 μB": 1.89}}, "top_of_the_host's_phonon_bands_in_r²SCAN": "341 cm⁻¹, from the force constants of a perfect cell of 216 sites. Those lack the long-range field of the longest longitudinal optical waves, which may lie higher, or in a gap. Without that field a gap among the optical bands can also close, and a mode in it then isn't listed.", "local_modes": [{"r²SCAN_wavenumber_cm⁻¹": 526, "degeneracy": 3, "split_in_this_cell_into_cm⁻¹": [526, 526, 526], "lies": "54% above the host's phonon bands", "shares_of_its_kinetic_energy": {"C#1": 0.95}, "isotopes_in_r²SCAN": [{"change": "¹³C in place of ¹²C at C#1", "wavenumber_cm⁻¹": 506, "shift_cm⁻¹": -19.7}], "by_method_with_64_sites_and_one_k_point_cm⁻¹": {"r²SCAN": 526, "HSE06": 528, "PBEsol": 512, "RPBE": 523}, "methods'_range_as_%_of_their_mean": 3.0}], "light_atoms_in_r²SCAN": [{"atom": "C#1", "neighbours_Å": {"In#2": 2.231, "In#3": 2.232, "In#4": 2.232, "In#5": 2.232}, "principal_axes": [{"axis": "0.28 -0.95 -0.17", "force_constant_eV/Å²": 11.7, "own_wavenumber_cm⁻¹": 514, "quartiles_cm⁻¹": [530, 530, 530]}, {"axis": "-0.56 -0.30 0.77", "force_constant_eV/Å²": 11.7, "own_wavenumber_cm⁻¹": 514, "quartiles_cm⁻¹": [530, 530, 530]}, {"axis": "0.78 0.12 0.62", "force_constant_eV/Å²": 11.7, "own_wavenumber_cm⁻¹": 514, "quartiles_cm⁻¹": [530, 530, 530]}]}], "bonds_by_method_with_64_sites_and_one_k_point_Å": {"mean from C#1 to In#2, In#3, In#4 and In#5": {"r²SCAN": 2.231, "HSE06": 2.229, "PBEsol": 2.227, "RPBE": 2.232}}, "host_crystal": {"primitive_cell_Å": ["2.9534 -2.9534 0.0000", "-2.9534 0.0000 -2.9533", "2.9534 2.9534 0.0000"], "supercell_matrices": {"64 sites": [[-2, -4, -2], [-2, 0, 2], [-2, 0, -2]]}}, "run_times": ["r²SCAN relaxation, force constants and local modes, in VASP, in the small cell, on a 2×2×2 k-mesh (64 atoms): 2,832 s on 32 vCPUs (Intel Xeon).", "r²SCAN relaxation and displacements, in VASP, in the small cell (64 atoms): 975 s on 16 vCPUs (AMD EPYC).", "HSE06 relaxation and displacements, in VASP, in the small cell (64 atoms): 1,332 s on 32 vCPUs (AMD EPYC).", "PBEsol relaxation and displacements, in VASP, in the small cell (64 atoms): 238 s on 16 vCPUs (Intel Xeon).", "RPBE relaxation and displacements, in VASP, in the small cell (64 atoms): 307 s on 16 vCPUs (Intel Xeon).", "r²SCAN single point at another spin, in VASP, in the small cell (64 atoms): 284 s on 16 vCPUs (AMD EPYC)."]}